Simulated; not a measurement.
{"formula": "LaRh2SnGe", "space_group": "P4/nmm", "property": "plasma frequency and Fermi velocity", "method": {"name": "r²SCAN", "program": "The DFT code and BoltzTraP2 26.3.1", "known_error": "In our tests on 28 metals, its plasma frequencies missed the measured ones by 13% in the median and were mostly too high, most of all in the magnets Fe and FeSn, at 1.7 and 2.6 times the measured."}, "notes": ["BoltzTraP2 interpolated the bands from 252 irreducible k-points. The sums over the Fermi surface are at 300 K, without spin–orbit coupling. The plasma frequency is Drude's, unscreened. All electrons are taken to have one mean free path λ, which isn't calculated. Correlations that make electrons heavier are left out."], "structure": {"origin_choice": 2, "cell": {"a": 4.346, "c": 10.586}, "sites": [["La", "2c", 0.25, 0.25, 0.2391], ["Rh", "2a", 0.75, 0.25, 0], ["Rh", "2c", 0.25, 0.25, 0.6502], ["Sn", "2b", 0.75, 0.25, 0.5], ["Ge", "2c", 0.25, 0.25, 0.8804]], "relaxed_in": "r²SCAN", "starting_structure": "a guess, made by putting other elements into another crystal's structure, and relaxing or resizing it with learned potentials"}, "values": {"plasma_frequency_eV": 4.16, "rms_fermi_velocity_1e5_m_per_s": 4.78, "resistivity_times_mean_free_path_1e-16_ohm_m2": 14.4, "lowest_plasma_frequency_eV": 3.08, "highest_plasma_frequency_eV": 4.6, "resistivity_times_mean_free_path_along_best_axis_1e-16_ohm_m2": 11.7, "resistivity_times_mean_free_path_along_worst_axis_1e-16_ohm_m2": 26.3}, "ground_state": {"method": "r²SCAN", "program": "dft", "energy_above_hull_meV_per_atom": 0, "magnetic_order": "none"}, "notes_on_the_results": {"notes": ["The plasma frequency is 4.60 eV in the ab plane and 3.08 along c, with a root mean square of 4.16. On their own k-mesh, these sums have 0.58 states per eV and atom at the Fermi level.", "The resistivity times λ is 11.7 × 10⁻¹⁶ Ω m² in the ab plane and 26.3 along c, with a harmonic mean of 14.4."]}, "run_times": {"this_property": ["r²SCAN single point with band energies (10 atoms, 256 k-points, bands at 50 k-points): 18 s on 4 vCPUs (AMD EPYC).", "r²SCAN single point with band energies, 4 runs (10 atoms, 256 k-points): from 10 s (bands at 115 k-points) to 17 s (bands at 320 k-points) on 16 vCPUs (AMD EPYC), summing to 57 s.", "BoltzTraP2, band interpolation and Boltzmann transport, 3 runs (10 atoms, 9 bands): from 4 s (115 irreducible k-points) to 7 s (50 irreducible k-points) on 4 vCPUs (Intel Xeon), summing to 15 s.", "Together these used 17 vCPU-minutes."]}}